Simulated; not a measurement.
{"series": "Thermal ALD from Ir(CH2CHCH2)(CO)3 and O2", "what_changes": "the film or its face", "about": "These values are gathered from the members' own records, and the series may have further members that aren't given here. A pair of members is compared in the methods that have both. The methods disagree on it if two put it in opposite orders, each by more than any stated margin, and it's otherwise too close to tell if one is within that margin. Signs are counted likewise. A percentage is null where the mean size is within the margin. Agreement between methods doesn't show that they're right.", "quantities": [{"quantity": "the lowest temperature at which the film grows, limited or not, in K", "methods_and_checks": ["Our own mean-field simulations of thermal ALD on one face of the film, every 25 °C from 50 to 650 °C, with rate constants from plane-wave DFT: rev-vdW-DF2's structures and vibrations, and each functional's single points. The model has only the film's own surface and buries free carbon only where a quantity says so, so it can miss the decomposition that ends a real window. It assumes that by-products never return, so that an uphill cycle can run, that a dose of Si or B limits itself, and that just one layer of a compound film can react in a cycle, and mixes freely. It also assumes that H and a co-reactant's own species don't crowd the precursor's, though in DFT's layers they do. Many windows rest on that, so a note gives rev-vdW-DF2's value with shared crowding where it differs. Each cycle has its own list of steps, whose choice can change a carbon-bearing precursor's growth hundreds of times, and decide whether there is any. A full layer can jam, since a step's products need their whole size in it, which can give a false lack of growth. Growth can be very sensitive to those sizes: making one residue 7% smaller cut one cycle's a hundredfold, and giving fragments that differ only in H their own sizes, in place of one, moved some onsets by over 200 K, in several functionals alike. Growth counts as the film's where it's near its composition, the precursor doesn't go on depositing with its residues, and no one foreign solid stays favoured, with over one atom a nm² of its foreign elements on the face, through all the doses (in unlimited growth, the precursor's) of the last cycle, or of most of the last ones where they swing. One usually is after some dose, so a real film may be impure. Growth doesn't count as self-limited where a longer dose of the precursor, or of a co-reactant with Al or Zn, was found to raise the deposit steeply, to several layers. All four functionals put every checked deposition from a halide, a carbonyl or RuO4 too far uphill, by about half of its enthalpy's mean size, so a lack of growth, or etching, may be false even where they agree. This model missed our pass mark against published processes (70% of each outcome right, and temperatures within 50 K, better than guessing their median and 75% in order). So did an earlier version, whose cases guided its changes. It ran at its own doses, on flat faces, and is fitted to no case, but wasn't built blind to any. Growth counted, self-limited or not, at any temperature that the paper tried, unless one foreign solid stayed favoured. The figures are rev-vdW-DF2's. Its new cases are too few for a pass. Of 6 processes that grew the metal, it grew it in 3, but all of those are just old cases with one more dose. In 6 that grew an oxide or a nitride, it grew no metal, but nothing else either. For 7 precursors, its temperatures of decomposition were a mean 219 K from the published ones (42% of the absolute temperature; +162 K with its sign), or 120 K (23%; +40 K) if their carbon can become graphite, against 85 K for guessing their median. Many of the published ones are only upper bounds, and one is disputed. On the old cases, which are no test of the changes, it grew the metal in 19 of the 24 that did (RPBE in 4, and rev-vdW-DF2 in 2 if every adsorbate crowds every other), and wrongly in 3 of the 11 that didn't. It was off by 78 K (16%; +58 K) in 18 lowest reported temperatures of growth, against 47 K for guessing, and by 267 K (50%; +255 K) in 8 of decomposition, or 126 K (24%; +37 K) with graphite, against 86 K. Temperatures outside 50 to 650 °C count as those ends, and without graphite 9 of the 15 precursors didn't decompose below 650 °C. Most of the processes that grew the metal burn the ligands of Ru, Rh or Ir, and none confirms the model's growth from a chloride, or of a silicide or an aluminide. The model also missed our pass mark on published processes for Co, Cu, Ni, Pt, W and four nitrides, with no silicide or aluminide among them. They were listed beforehand, but the model was then changed after runs on closely related cycles, and a few weren't calculated. In rev-vdW-DF2 it grew the metal in 13 of 15 that did (7 if every adsorbate crowds every other, and 4 in RPBE), though two of those were only a Cu precursor's own decomposition. The count stayed at 13 until more of nitrogen's steps were added, which made it 14, but that came after these results had been seen, so the gain is no test. It grew the metal in just 2 of 12 more that had been set aside as poorer tests. It grew a conducting nitride in 2 of 10 that did, and only from 450 °C. Of 28 that gave an oxide, another nitride or nothing, it wrongly grew the conductor in 11 (4 with that crowding), and nothing in 14. With O₂ or O₃ as the only co-reactant, all 12 processes of Co, Cu, Ni and W really gave oxides, but it gave the metal in 7. It was off by a mean 122 K (23% of the absolute temperature; +89 K with its sign) in 11 lowest reported temperatures of growth, most of all on the nitrides, against 79 K for guessing their median. In 11 temperatures of decomposition, many only bounds and none on Cu or Ni, it was off by 264 K (51%; +264 K), or 135 K (26%; +84 K) with graphite, against 66 K. Those figures count as 650 °C the 2 that didn't grow below that, and the 7 that didn't decompose (1 with graphite)."], "members": [{"member": "Ir(100)", "note": "None up to 923 K in RPBE. With shared crowding, 498 K. At 225 °C rev-vdW-DF2 favours solid C after Ir(CH2CHCH2)(CO)3, by 1.43 eV an atom; and IrO2 after O2, by 0.49 eV an atom. The model keeps such atoms on top, for another dose to remove, so a real film may be less pure, or that solid. As the precursor lands, a ligand already lets go of much of its hold on the metal, so its binding includes that, and its first barriers aren't those of the whole molecule. Whether a search finds such a form is partly chance, and can make similar precursors' binding differ by over 2 eV. The precursor's carbon has no sink in the model's main runs, so any that stays shuts the face, and limits the growth by assumption. A lack of deposition by the precursor alone, or a window's upper end, is therefore no sign that it's stable. In the other limit, if its carbon can also become graphite with no barrier, which may be too easy, the precursor alone first goes on depositing at 175 °C in rev-vdW-DF2. IrO2 or IrO3 leaves as fast as its vapour pressure in the model allows at 325 to 650 °C in rev-vdW-DF2; 500 to 650 °C in r²SCAN+rVV10; 350 to 650 °C in optB88-vdW. That rate is an upper bound, and the pressure can be several powers of ten off, so any etching, onset or end of growth there is unsure. Up to 400 °C the film is etched as IrO3 in only some functionals (50 to 400 °C in RPBE), so that may be their error. At 50 °C that gas's vapour pressure is about 1e-21 Pa in rev-vdW-DF2, 1e-30 Pa in r²SCAN+rVV10, 1e-22 Pa in optB88-vdW and 1e2 Pa in RPBE.", "rev-vdW-DF2": 423.0, "r²SCAN+rVV10": 448.0, "optB88-vdW": 448.0}, {"member": "Ir(111)", "note": "None up to 923 K in RPBE. How much of it would form wasn't calculated. At 225 °C rev-vdW-DF2 favours solid C after Ir(CH2CHCH2)(CO)3, by 1.17 eV an atom; and IrO2 after O2, by 0.47 eV an atom. The model keeps such atoms on top, for another dose to remove, so a real film may be less pure, or that solid. The precursor's carbon has no sink in the model's main runs, so any that stays shuts the face, and limits the growth by assumption. A lack of deposition by the precursor alone, or a window's upper end, is therefore no sign that it's stable. In the other limit, if its carbon can also become graphite with no barrier, which may be too easy, the precursor alone first goes on depositing at 75 °C in rev-vdW-DF2. IrO2 or IrO3 leaves as fast as its vapour pressure in the model allows at 325 to 650 °C in rev-vdW-DF2; 500 to 650 °C in r²SCAN+rVV10; 325 to 650 °C in optB88-vdW. That rate is an upper bound, and the pressure can be several powers of ten off, so any etching, onset or end of growth there is unsure. Growth counts as self-limited at 200 to 250 °C in rev-vdW-DF2; 250 to 300 °C in r²SCAN+rVV10; 125 to 275 °C in optB88-vdW, though it's unlimited at a lower temperature. Only thresholds tell the two apart, so it may still rise in step with the dose. Up to 400 °C the film is etched as IrO3 in only some functionals (50 to 400 °C in RPBE), so that may be their error. At 50 °C that gas's vapour pressure is about 1e-21 Pa in rev-vdW-DF2, 1e-30 Pa in r²SCAN+rVV10, 1e-22 Pa in optB88-vdW and 1e2 Pa in RPBE."}, {"member": "Ir(211)", "note": "None up to 923 K in rev-vdW-DF2, r²SCAN+rVV10, optB88-vdW and RPBE. With shared crowding, 348 K. How much of it would form wasn't calculated. In the model all sites are alike, and each fragment and top has the best place that was found, so on this face every site can act as the step's edge, and the terraces have no paths of their own. As the precursor lands, a ligand already lets go of much of its hold on the metal, so its binding includes that, and its first barriers aren't those of the whole molecule. Whether a search finds such a form is partly chance, and can make similar precursors' binding differ by over 2 eV. The precursor's carbon has no sink in the model's main runs, so any that stays shuts the face, and limits the growth by assumption. A lack of deposition by the precursor alone, or a window's upper end, is therefore no sign that it's stable. In the other limit, if its carbon can also become graphite with no barrier, which may be too easy, the precursor alone first goes on depositing at 50 °C in rev-vdW-DF2. IrO2 or IrO3 leaves as fast as its vapour pressure in the model allows at 325 to 650 °C in rev-vdW-DF2; 500 to 650 °C in r²SCAN+rVV10; 325 to 650 °C in optB88-vdW. That rate is an upper bound, and the pressure can be several powers of ten off, so any etching, onset or end of growth there is unsure. Growth counts as self-limited at 175 to 250 °C in rev-vdW-DF2; 125 and 200 to 250 °C in r²SCAN+rVV10; 175 to 250 °C in optB88-vdW, though it's unlimited at a lower temperature. Only thresholds tell the two apart, so it may still rise in step with the dose. At 225 °C in rev-vdW-DF2; 250 °C in r²SCAN+rVV10 the cycles don't settle, but swing, and their mean is given. Such swings need the model's uniform layer, and may not be real. Up to 400 °C the film is etched as IrO3 in only some functionals (125 to 400 °C in RPBE), so that may be their error. At 125 °C that gas's vapour pressure is about 1e-15 Pa in rev-vdW-DF2, 1e-22 Pa in r²SCAN+rVV10, 1e-16 Pa in optB88-vdW and 1e4 Pa in RPBE. In rev-vdW-DF2 at 125 to 475 °C the cycles leave over 1.5 units of adsorbed oxide on each nm². It's crowded by its footprint, a rough rule on which the growth can depend strongly."}]}, {"quantity": "the lowest temperature at which the precursor by itself goes on depositing its metal, or a carbide, nitride, oxide or phosphide of it, in K", "methods_and_checks": ["Our own mean-field simulations of thermal ALD on one face of the film, every 25 °C from 50 to 650 °C, with rate constants from plane-wave DFT: rev-vdW-DF2's structures and vibrations, and each functional's single points. The model has only the film's own surface and buries free carbon only where a quantity says so, so it can miss the decomposition that ends a real window. It assumes that by-products never return, so that an uphill cycle can run, that a dose of Si or B limits itself, and that just one layer of a compound film can react in a cycle, and mixes freely. It also assumes that H and a co-reactant's own species don't crowd the precursor's, though in DFT's layers they do. Many windows rest on that, so a note gives rev-vdW-DF2's value with shared crowding where it differs. Each cycle has its own list of steps, whose choice can change a carbon-bearing precursor's growth hundreds of times, and decide whether there is any. A full layer can jam, since a step's products need their whole size in it, which can give a false lack of growth. Growth can be very sensitive to those sizes: making one residue 7% smaller cut one cycle's a hundredfold, and giving fragments that differ only in H their own sizes, in place of one, moved some onsets by over 200 K, in several functionals alike. Growth counts as the film's where it's near its composition, the precursor doesn't go on depositing with its residues, and no one foreign solid stays favoured, with over one atom a nm² of its foreign elements on the face, through all the doses (in unlimited growth, the precursor's) of the last cycle, or of most of the last ones where they swing. One usually is after some dose, so a real film may be impure. Growth doesn't count as self-limited where a longer dose of the precursor, or of a co-reactant with Al or Zn, was found to raise the deposit steeply, to several layers. All four functionals put every checked deposition from a halide, a carbonyl or RuO4 too far uphill, by about half of its enthalpy's mean size, so a lack of growth, or etching, may be false even where they agree. This model missed our pass mark against published processes (70% of each outcome right, and temperatures within 50 K, better than guessing their median and 75% in order). So did an earlier version, whose cases guided its changes. It ran at its own doses, on flat faces, and is fitted to no case, but wasn't built blind to any. Growth counted, self-limited or not, at any temperature that the paper tried, unless one foreign solid stayed favoured. The figures are rev-vdW-DF2's. Its new cases are too few for a pass. Of 6 processes that grew the metal, it grew it in 3, but all of those are just old cases with one more dose. In 6 that grew an oxide or a nitride, it grew no metal, but nothing else either. For 7 precursors, its temperatures of decomposition were a mean 219 K from the published ones (42% of the absolute temperature; +162 K with its sign), or 120 K (23%; +40 K) if their carbon can become graphite, against 85 K for guessing their median. Many of the published ones are only upper bounds, and one is disputed. On the old cases, which are no test of the changes, it grew the metal in 19 of the 24 that did (RPBE in 4, and rev-vdW-DF2 in 2 if every adsorbate crowds every other), and wrongly in 3 of the 11 that didn't. It was off by 78 K (16%; +58 K) in 18 lowest reported temperatures of growth, against 47 K for guessing, and by 267 K (50%; +255 K) in 8 of decomposition, or 126 K (24%; +37 K) with graphite, against 86 K. Temperatures outside 50 to 650 °C count as those ends, and without graphite 9 of the 15 precursors didn't decompose below 650 °C. Most of the processes that grew the metal burn the ligands of Ru, Rh or Ir, and none confirms the model's growth from a chloride, or of a silicide or an aluminide. The model also missed our pass mark on published processes for Co, Cu, Ni, Pt, W and four nitrides, with no silicide or aluminide among them. They were listed beforehand, but the model was then changed after runs on closely related cycles, and a few weren't calculated. In rev-vdW-DF2 it grew the metal in 13 of 15 that did (7 if every adsorbate crowds every other, and 4 in RPBE), though two of those were only a Cu precursor's own decomposition. The count stayed at 13 until more of nitrogen's steps were added, which made it 14, but that came after these results had been seen, so the gain is no test. It grew the metal in just 2 of 12 more that had been set aside as poorer tests. It grew a conducting nitride in 2 of 10 that did, and only from 450 °C. Of 28 that gave an oxide, another nitride or nothing, it wrongly grew the conductor in 11 (4 with that crowding), and nothing in 14. With O₂ or O₃ as the only co-reactant, all 12 processes of Co, Cu, Ni and W really gave oxides, but it gave the metal in 7. It was off by a mean 122 K (23% of the absolute temperature; +89 K with its sign) in 11 lowest reported temperatures of growth, most of all on the nitrides, against 79 K for guessing their median. In 11 temperatures of decomposition, many only bounds and none on Cu or Ni, it was off by 264 K (51%; +264 K), or 135 K (26%; +84 K) with graphite, against 66 K. Those figures count as 650 °C the 2 that didn't grow below that, and the 7 that didn't decompose (1 with graphite)."], "members": [{"member": "Ir(100)", "note": "No temperature can be given in RPBE. As the precursor lands, a ligand already lets go of much of its hold on the metal, so its binding includes that, and its first barriers aren't those of the whole molecule. Whether a search finds such a form is partly chance, and can make similar precursors' binding differ by over 2 eV. The precursor's carbon has no sink in the model's main runs, so any that stays shuts the face, and limits the growth by assumption. A lack of deposition by the precursor alone, or a window's upper end, is therefore no sign that it's stable. In the other limit, if its carbon can also become graphite with no barrier, which may be too easy, the precursor alone first goes on depositing at 175 °C in rev-vdW-DF2.", "r²SCAN+rVV10": 548.0}, {"member": "Ir(111)", "note": "With shared crowding, 373 K. The precursor's carbon has no sink in the model's main runs, so any that stays shuts the face, and limits the growth by assumption. A lack of deposition by the precursor alone, or a window's upper end, is therefore no sign that it's stable. In the other limit, if its carbon can also become graphite with no barrier, which may be too easy, the precursor alone first goes on depositing at 75 °C in rev-vdW-DF2.", "rev-vdW-DF2": 348.0, "r²SCAN+rVV10": 373.0, "optB88-vdW": 348.0}, {"member": "Ir(211)", "note": "Perhaps lower in rev-vdW-DF2 and optB88-vdW. With shared crowding, 348 K. In the model all sites are alike, and each fragment and top has the best place that was found, so on this face every site can act as the step's edge, and the terraces have no paths of their own. As the precursor lands, a ligand already lets go of much of its hold on the metal, so its binding includes that, and its first barriers aren't those of the whole molecule. Whether a search finds such a form is partly chance, and can make similar precursors' binding differ by over 2 eV. The precursor's carbon has no sink in the model's main runs, so any that stays shuts the face, and limits the growth by assumption. A lack of deposition by the precursor alone, or a window's upper end, is therefore no sign that it's stable. In the other limit, if its carbon can also become graphite with no barrier, which may be too easy, the precursor alone first goes on depositing at 50 °C in rev-vdW-DF2.", "r²SCAN+rVV10": 348.0, "RPBE": 498.0}]}, {"quantity": "the lowest temperature at which one dose of the precursor by itself leaves a C atom a nm² in broken ligands, in K", "methods_and_checks": ["Our own mean-field simulations of thermal ALD on one face of the film, every 25 °C from 50 to 650 °C, with rate constants from plane-wave DFT: rev-vdW-DF2's structures and vibrations, and each functional's single points. The model has only the film's own surface and buries free carbon only where a quantity says so, so it can miss the decomposition that ends a real window. It assumes that by-products never return, so that an uphill cycle can run, that a dose of Si or B limits itself, and that just one layer of a compound film can react in a cycle, and mixes freely. It also assumes that H and a co-reactant's own species don't crowd the precursor's, though in DFT's layers they do. Many windows rest on that, so a note gives rev-vdW-DF2's value with shared crowding where it differs. Each cycle has its own list of steps, whose choice can change a carbon-bearing precursor's growth hundreds of times, and decide whether there is any. A full layer can jam, since a step's products need their whole size in it, which can give a false lack of growth. Growth can be very sensitive to those sizes: making one residue 7% smaller cut one cycle's a hundredfold, and giving fragments that differ only in H their own sizes, in place of one, moved some onsets by over 200 K, in several functionals alike. Growth counts as the film's where it's near its composition, the precursor doesn't go on depositing with its residues, and no one foreign solid stays favoured, with over one atom a nm² of its foreign elements on the face, through all the doses (in unlimited growth, the precursor's) of the last cycle, or of most of the last ones where they swing. One usually is after some dose, so a real film may be impure. Growth doesn't count as self-limited where a longer dose of the precursor, or of a co-reactant with Al or Zn, was found to raise the deposit steeply, to several layers. All four functionals put every checked deposition from a halide, a carbonyl or RuO4 too far uphill, by about half of its enthalpy's mean size, so a lack of growth, or etching, may be false even where they agree. This model missed our pass mark against published processes (70% of each outcome right, and temperatures within 50 K, better than guessing their median and 75% in order). So did an earlier version, whose cases guided its changes. It ran at its own doses, on flat faces, and is fitted to no case, but wasn't built blind to any. Growth counted, self-limited or not, at any temperature that the paper tried, unless one foreign solid stayed favoured. The figures are rev-vdW-DF2's. Its new cases are too few for a pass. Of 6 processes that grew the metal, it grew it in 3, but all of those are just old cases with one more dose. In 6 that grew an oxide or a nitride, it grew no metal, but nothing else either. For 7 precursors, its temperatures of decomposition were a mean 219 K from the published ones (42% of the absolute temperature; +162 K with its sign), or 120 K (23%; +40 K) if their carbon can become graphite, against 85 K for guessing their median. Many of the published ones are only upper bounds, and one is disputed. On the old cases, which are no test of the changes, it grew the metal in 19 of the 24 that did (RPBE in 4, and rev-vdW-DF2 in 2 if every adsorbate crowds every other), and wrongly in 3 of the 11 that didn't. It was off by 78 K (16%; +58 K) in 18 lowest reported temperatures of growth, against 47 K for guessing, and by 267 K (50%; +255 K) in 8 of decomposition, or 126 K (24%; +37 K) with graphite, against 86 K. Temperatures outside 50 to 650 °C count as those ends, and without graphite 9 of the 15 precursors didn't decompose below 650 °C. Most of the processes that grew the metal burn the ligands of Ru, Rh or Ir, and none confirms the model's growth from a chloride, or of a silicide or an aluminide. The model also missed our pass mark on published processes for Co, Cu, Ni, Pt, W and four nitrides, with no silicide or aluminide among them. They were listed beforehand, but the model was then changed after runs on closely related cycles, and a few weren't calculated. In rev-vdW-DF2 it grew the metal in 13 of 15 that did (7 if every adsorbate crowds every other, and 4 in RPBE), though two of those were only a Cu precursor's own decomposition. The count stayed at 13 until more of nitrogen's steps were added, which made it 14, but that came after these results had been seen, so the gain is no test. It grew the metal in just 2 of 12 more that had been set aside as poorer tests. It grew a conducting nitride in 2 of 10 that did, and only from 450 °C. Of 28 that gave an oxide, another nitride or nothing, it wrongly grew the conductor in 11 (4 with that crowding), and nothing in 14. With O₂ or O₃ as the only co-reactant, all 12 processes of Co, Cu, Ni and W really gave oxides, but it gave the metal in 7. It was off by a mean 122 K (23% of the absolute temperature; +89 K with its sign) in 11 lowest reported temperatures of growth, most of all on the nitrides, against 79 K for guessing their median. In 11 temperatures of decomposition, many only bounds and none on Cu or Ni, it was off by 264 K (51%; +264 K), or 135 K (26%; +84 K) with graphite, against 66 K. Those figures count as 650 °C the 2 that didn't grow below that, and the 7 that didn't decompose (1 with graphite)."], "members": [{"member": "Ir(100)", "note": "Perhaps lower in rev-vdW-DF2, r²SCAN+rVV10, optB88-vdW and RPBE. As the precursor lands, a ligand already lets go of much of its hold on the metal, so its binding includes that, and its first barriers aren't those of the whole molecule. Whether a search finds such a form is partly chance, and can make similar precursors' binding differ by over 2 eV. The precursor's carbon has no sink in the model's main runs, so any that stays shuts the face, and limits the growth by assumption. A lack of deposition by the precursor alone, or a window's upper end, is therefore no sign that it's stable. In the other limit, if its carbon can also become graphite with no barrier, which may be too easy, the precursor alone first goes on depositing at 175 °C in rev-vdW-DF2."}, {"member": "Ir(111)", "note": "Perhaps lower in rev-vdW-DF2, r²SCAN+rVV10 and optB88-vdW. With shared crowding, 398 K. The precursor's carbon has no sink in the model's main runs, so any that stays shuts the face, and limits the growth by assumption. A lack of deposition by the precursor alone, or a window's upper end, is therefore no sign that it's stable. In the other limit, if its carbon can also become graphite with no barrier, which may be too easy, the precursor alone first goes on depositing at 75 °C in rev-vdW-DF2.", "RPBE": 498.0}, {"member": "Ir(211)", "note": "Perhaps lower in RPBE. In the model all sites are alike, and each fragment and top has the best place that was found, so on this face every site can act as the step's edge, and the terraces have no paths of their own. As the precursor lands, a ligand already lets go of much of its hold on the metal, so its binding includes that, and its first barriers aren't those of the whole molecule. Whether a search finds such a form is partly chance, and can make similar precursors' binding differ by over 2 eV. The precursor's carbon has no sink in the model's main runs, so any that stays shuts the face, and limits the growth by assumption. A lack of deposition by the precursor alone, or a window's upper end, is therefore no sign that it's stable. In the other limit, if its carbon can also become graphite with no barrier, which may be too easy, the precursor alone first goes on depositing at 50 °C in rev-vdW-DF2.", "rev-vdW-DF2": 373.0, "r²SCAN+rVV10": 348.0, "optB88-vdW": 398.0}]}, {"quantity": "the lowest temperature at which the precursor by itself goes on depositing if its carbon can also become graphite with no barrier, in K", "methods_and_checks": ["Our own mean-field simulations of thermal ALD on one face of the film, every 25 °C from 50 to 650 °C, with rate constants from plane-wave DFT: rev-vdW-DF2's structures and vibrations, and each functional's single points. The model has only the film's own surface and buries free carbon only where a quantity says so, so it can miss the decomposition that ends a real window. It assumes that by-products never return, so that an uphill cycle can run, that a dose of Si or B limits itself, and that just one layer of a compound film can react in a cycle, and mixes freely. It also assumes that H and a co-reactant's own species don't crowd the precursor's, though in DFT's layers they do. Many windows rest on that, so a note gives rev-vdW-DF2's value with shared crowding where it differs. Each cycle has its own list of steps, whose choice can change a carbon-bearing precursor's growth hundreds of times, and decide whether there is any. A full layer can jam, since a step's products need their whole size in it, which can give a false lack of growth. Growth can be very sensitive to those sizes: making one residue 7% smaller cut one cycle's a hundredfold, and giving fragments that differ only in H their own sizes, in place of one, moved some onsets by over 200 K, in several functionals alike. Growth counts as the film's where it's near its composition, the precursor doesn't go on depositing with its residues, and no one foreign solid stays favoured, with over one atom a nm² of its foreign elements on the face, through all the doses (in unlimited growth, the precursor's) of the last cycle, or of most of the last ones where they swing. One usually is after some dose, so a real film may be impure. Growth doesn't count as self-limited where a longer dose of the precursor, or of a co-reactant with Al or Zn, was found to raise the deposit steeply, to several layers. All four functionals put every checked deposition from a halide, a carbonyl or RuO4 too far uphill, by about half of its enthalpy's mean size, so a lack of growth, or etching, may be false even where they agree. This model missed our pass mark against published processes (70% of each outcome right, and temperatures within 50 K, better than guessing their median and 75% in order). So did an earlier version, whose cases guided its changes. It ran at its own doses, on flat faces, and is fitted to no case, but wasn't built blind to any. Growth counted, self-limited or not, at any temperature that the paper tried, unless one foreign solid stayed favoured. The figures are rev-vdW-DF2's. Its new cases are too few for a pass. Of 6 processes that grew the metal, it grew it in 3, but all of those are just old cases with one more dose. In 6 that grew an oxide or a nitride, it grew no metal, but nothing else either. For 7 precursors, its temperatures of decomposition were a mean 219 K from the published ones (42% of the absolute temperature; +162 K with its sign), or 120 K (23%; +40 K) if their carbon can become graphite, against 85 K for guessing their median. Many of the published ones are only upper bounds, and one is disputed. On the old cases, which are no test of the changes, it grew the metal in 19 of the 24 that did (RPBE in 4, and rev-vdW-DF2 in 2 if every adsorbate crowds every other), and wrongly in 3 of the 11 that didn't. It was off by 78 K (16%; +58 K) in 18 lowest reported temperatures of growth, against 47 K for guessing, and by 267 K (50%; +255 K) in 8 of decomposition, or 126 K (24%; +37 K) with graphite, against 86 K. Temperatures outside 50 to 650 °C count as those ends, and without graphite 9 of the 15 precursors didn't decompose below 650 °C. Most of the processes that grew the metal burn the ligands of Ru, Rh or Ir, and none confirms the model's growth from a chloride, or of a silicide or an aluminide. The model also missed our pass mark on published processes for Co, Cu, Ni, Pt, W and four nitrides, with no silicide or aluminide among them. They were listed beforehand, but the model was then changed after runs on closely related cycles, and a few weren't calculated. In rev-vdW-DF2 it grew the metal in 13 of 15 that did (7 if every adsorbate crowds every other, and 4 in RPBE), though two of those were only a Cu precursor's own decomposition. The count stayed at 13 until more of nitrogen's steps were added, which made it 14, but that came after these results had been seen, so the gain is no test. It grew the metal in just 2 of 12 more that had been set aside as poorer tests. It grew a conducting nitride in 2 of 10 that did, and only from 450 °C. Of 28 that gave an oxide, another nitride or nothing, it wrongly grew the conductor in 11 (4 with that crowding), and nothing in 14. With O₂ or O₃ as the only co-reactant, all 12 processes of Co, Cu, Ni and W really gave oxides, but it gave the metal in 7. It was off by a mean 122 K (23% of the absolute temperature; +89 K with its sign) in 11 lowest reported temperatures of growth, most of all on the nitrides, against 79 K for guessing their median. In 11 temperatures of decomposition, many only bounds and none on Cu or Ni, it was off by 264 K (51%; +264 K), or 135 K (26%; +84 K) with graphite, against 66 K. Those figures count as 650 °C the 2 that didn't grow below that, and the 7 that didn't decompose (1 with graphite)."], "members": [{"member": "Ir(100)", "note": "With shared crowding, 498 K. As the precursor lands, a ligand already lets go of much of its hold on the metal, so its binding includes that, and its first barriers aren't those of the whole molecule. Whether a search finds such a form is partly chance, and can make similar precursors' binding differ by over 2 eV. The precursor's carbon has no sink in the model's main runs, so any that stays shuts the face, and limits the growth by assumption. A lack of deposition by the precursor alone, or a window's upper end, is therefore no sign that it's stable. In the other limit, if its carbon can also become graphite with no barrier, which may be too easy, the precursor alone first goes on depositing at 175 °C in rev-vdW-DF2.", "rev-vdW-DF2": 448.0, "r²SCAN+rVV10": 448.0, "optB88-vdW": 448.0, "RPBE": 423.0}, {"member": "Ir(111)", "note": "With shared crowding, 373 K. The precursor's carbon has no sink in the model's main runs, so any that stays shuts the face, and limits the growth by assumption. A lack of deposition by the precursor alone, or a window's upper end, is therefore no sign that it's stable. In the other limit, if its carbon can also become graphite with no barrier, which may be too easy, the precursor alone first goes on depositing at 75 °C in rev-vdW-DF2.", "rev-vdW-DF2": 348.0, "r²SCAN+rVV10": 373.0, "optB88-vdW": 348.0}, {"member": "Ir(211)", "note": "Perhaps lower in rev-vdW-DF2 and optB88-vdW. With shared crowding, 348 K. In the model all sites are alike, and each fragment and top has the best place that was found, so on this face every site can act as the step's edge, and the terraces have no paths of their own. As the precursor lands, a ligand already lets go of much of its hold on the metal, so its binding includes that, and its first barriers aren't those of the whole molecule. Whether a search finds such a form is partly chance, and can make similar precursors' binding differ by over 2 eV. The precursor's carbon has no sink in the model's main runs, so any that stays shuts the face, and limits the growth by assumption. A lack of deposition by the precursor alone, or a window's upper end, is therefore no sign that it's stable. In the other limit, if its carbon can also become graphite with no barrier, which may be too easy, the precursor alone first goes on depositing at 50 °C in rev-vdW-DF2.", "r²SCAN+rVV10": 348.0, "RPBE": 498.0}]}, {"quantity": "the width of the film's window of self-limited growth up to 400 °C, in K (25 for each temperature in it)", "methods_and_checks": ["Our own mean-field simulations of thermal ALD on one face of the film, every 25 °C from 50 to 650 °C, with rate constants from plane-wave DFT: rev-vdW-DF2's structures and vibrations, and each functional's single points. The model has only the film's own surface and buries free carbon only where a quantity says so, so it can miss the decomposition that ends a real window. It assumes that by-products never return, so that an uphill cycle can run, that a dose of Si or B limits itself, and that just one layer of a compound film can react in a cycle, and mixes freely. It also assumes that H and a co-reactant's own species don't crowd the precursor's, though in DFT's layers they do. Many windows rest on that, so a note gives rev-vdW-DF2's value with shared crowding where it differs. Each cycle has its own list of steps, whose choice can change a carbon-bearing precursor's growth hundreds of times, and decide whether there is any. A full layer can jam, since a step's products need their whole size in it, which can give a false lack of growth. Growth can be very sensitive to those sizes: making one residue 7% smaller cut one cycle's a hundredfold, and giving fragments that differ only in H their own sizes, in place of one, moved some onsets by over 200 K, in several functionals alike. Growth counts as the film's where it's near its composition, the precursor doesn't go on depositing with its residues, and no one foreign solid stays favoured, with over one atom a nm² of its foreign elements on the face, through all the doses (in unlimited growth, the precursor's) of the last cycle, or of most of the last ones where they swing. One usually is after some dose, so a real film may be impure. Growth doesn't count as self-limited where a longer dose of the precursor, or of a co-reactant with Al or Zn, was found to raise the deposit steeply, to several layers. All four functionals put every checked deposition from a halide, a carbonyl or RuO4 too far uphill, by about half of its enthalpy's mean size, so a lack of growth, or etching, may be false even where they agree. This model missed our pass mark against published processes (70% of each outcome right, and temperatures within 50 K, better than guessing their median and 75% in order). So did an earlier version, whose cases guided its changes. It ran at its own doses, on flat faces, and is fitted to no case, but wasn't built blind to any. Growth counted, self-limited or not, at any temperature that the paper tried, unless one foreign solid stayed favoured. The figures are rev-vdW-DF2's. Its new cases are too few for a pass. Of 6 processes that grew the metal, it grew it in 3, but all of those are just old cases with one more dose. In 6 that grew an oxide or a nitride, it grew no metal, but nothing else either. For 7 precursors, its temperatures of decomposition were a mean 219 K from the published ones (42% of the absolute temperature; +162 K with its sign), or 120 K (23%; +40 K) if their carbon can become graphite, against 85 K for guessing their median. Many of the published ones are only upper bounds, and one is disputed. On the old cases, which are no test of the changes, it grew the metal in 19 of the 24 that did (RPBE in 4, and rev-vdW-DF2 in 2 if every adsorbate crowds every other), and wrongly in 3 of the 11 that didn't. It was off by 78 K (16%; +58 K) in 18 lowest reported temperatures of growth, against 47 K for guessing, and by 267 K (50%; +255 K) in 8 of decomposition, or 126 K (24%; +37 K) with graphite, against 86 K. Temperatures outside 50 to 650 °C count as those ends, and without graphite 9 of the 15 precursors didn't decompose below 650 °C. Most of the processes that grew the metal burn the ligands of Ru, Rh or Ir, and none confirms the model's growth from a chloride, or of a silicide or an aluminide. The model also missed our pass mark on published processes for Co, Cu, Ni, Pt, W and four nitrides, with no silicide or aluminide among them. They were listed beforehand, but the model was then changed after runs on closely related cycles, and a few weren't calculated. In rev-vdW-DF2 it grew the metal in 13 of 15 that did (7 if every adsorbate crowds every other, and 4 in RPBE), though two of those were only a Cu precursor's own decomposition. The count stayed at 13 until more of nitrogen's steps were added, which made it 14, but that came after these results had been seen, so the gain is no test. It grew the metal in just 2 of 12 more that had been set aside as poorer tests. It grew a conducting nitride in 2 of 10 that did, and only from 450 °C. Of 28 that gave an oxide, another nitride or nothing, it wrongly grew the conductor in 11 (4 with that crowding), and nothing in 14. With O₂ or O₃ as the only co-reactant, all 12 processes of Co, Cu, Ni and W really gave oxides, but it gave the metal in 7. It was off by a mean 122 K (23% of the absolute temperature; +89 K with its sign) in 11 lowest reported temperatures of growth, most of all on the nitrides, against 79 K for guessing their median. In 11 temperatures of decomposition, many only bounds and none on Cu or Ni, it was off by 264 K (51%; +264 K), or 135 K (26%; +84 K) with graphite, against 66 K. Those figures count as 650 °C the 2 that didn't grow below that, and the 7 that didn't decompose (1 with graphite)."], "members": [{"member": "Ir(100)", "note": "With shared crowding, 75 K. The precursor's own deposition leaves 25 K of rev-vdW-DF2's window if its carbon can also become graphite with no barrier. At 225 °C rev-vdW-DF2 favours solid C after Ir(CH2CHCH2)(CO)3, by 1.43 eV an atom; and IrO2 after O2, by 0.49 eV an atom. The model keeps such atoms on top, for another dose to remove, so a real film may be less pure, or that solid. As the precursor lands, a ligand already lets go of much of its hold on the metal, so its binding includes that, and its first barriers aren't those of the whole molecule. Whether a search finds such a form is partly chance, and can make similar precursors' binding differ by over 2 eV. The precursor's carbon has no sink in the model's main runs, so any that stays shuts the face, and limits the growth by assumption. A lack of deposition by the precursor alone, or a window's upper end, is therefore no sign that it's stable. In the other limit, if its carbon can also become graphite with no barrier, which may be too easy, the precursor alone first goes on depositing at 175 °C in rev-vdW-DF2. IrO2 or IrO3 leaves as fast as its vapour pressure in the model allows at 325 to 650 °C in rev-vdW-DF2; 500 to 650 °C in r²SCAN+rVV10; 350 to 650 °C in optB88-vdW. That rate is an upper bound, and the pressure can be several powers of ten off, so any etching, onset or end of growth there is unsure. Up to 400 °C the film is etched as IrO3 in only some functionals (50 to 400 °C in RPBE), so that may be their error. At 50 °C that gas's vapour pressure is about 1e-21 Pa in rev-vdW-DF2, 1e-30 Pa in r²SCAN+rVV10, 1e-22 Pa in optB88-vdW and 1e2 Pa in RPBE.", "RPBE": 0.0}, {"member": "Ir(111)", "note": "With shared crowding, 25 K. The precursor's own deposition leaves 50 K of rev-vdW-DF2's window if its carbon can also become graphite with no barrier. At 225 °C rev-vdW-DF2 favours solid C after Ir(CH2CHCH2)(CO)3, by 1.17 eV an atom; and IrO2 after O2, by 0.47 eV an atom. The model keeps such atoms on top, for another dose to remove, so a real film may be less pure, or that solid. The precursor's carbon has no sink in the model's main runs, so any that stays shuts the face, and limits the growth by assumption. A lack of deposition by the precursor alone, or a window's upper end, is therefore no sign that it's stable. In the other limit, if its carbon can also become graphite with no barrier, which may be too easy, the precursor alone first goes on depositing at 75 °C in rev-vdW-DF2. IrO2 or IrO3 leaves as fast as its vapour pressure in the model allows at 325 to 650 °C in rev-vdW-DF2; 500 to 650 °C in r²SCAN+rVV10; 325 to 650 °C in optB88-vdW. That rate is an upper bound, and the pressure can be several powers of ten off, so any etching, onset or end of growth there is unsure. Growth counts as self-limited at 200 to 250 °C in rev-vdW-DF2; 250 to 300 °C in r²SCAN+rVV10; 125 to 275 °C in optB88-vdW, though it's unlimited at a lower temperature. Only thresholds tell the two apart, so it may still rise in step with the dose. Up to 400 °C the film is etched as IrO3 in only some functionals (50 to 400 °C in RPBE), so that may be their error. At 50 °C that gas's vapour pressure is about 1e-21 Pa in rev-vdW-DF2, 1e-30 Pa in r²SCAN+rVV10, 1e-22 Pa in optB88-vdW and 1e2 Pa in RPBE.", "RPBE": 0.0}, {"member": "Ir(211)", "note": "With shared crowding, 25 K. In the model all sites are alike, and each fragment and top has the best place that was found, so on this face every site can act as the step's edge, and the terraces have no paths of their own. As the precursor lands, a ligand already lets go of much of its hold on the metal, so its binding includes that, and its first barriers aren't those of the whole molecule. Whether a search finds such a form is partly chance, and can make similar precursors' binding differ by over 2 eV. The precursor's carbon has no sink in the model's main runs, so any that stays shuts the face, and limits the growth by assumption. A lack of deposition by the precursor alone, or a window's upper end, is therefore no sign that it's stable. In the other limit, if its carbon can also become graphite with no barrier, which may be too easy, the precursor alone first goes on depositing at 50 °C in rev-vdW-DF2. IrO2 or IrO3 leaves as fast as its vapour pressure in the model allows at 325 to 650 °C in rev-vdW-DF2; 500 to 650 °C in r²SCAN+rVV10; 325 to 650 °C in optB88-vdW. That rate is an upper bound, and the pressure can be several powers of ten off, so any etching, onset or end of growth there is unsure. Growth counts as self-limited at 175 to 250 °C in rev-vdW-DF2; 125 and 200 to 250 °C in r²SCAN+rVV10; 175 to 250 °C in optB88-vdW, though it's unlimited at a lower temperature. Only thresholds tell the two apart, so it may still rise in step with the dose. At 225 °C in rev-vdW-DF2; 250 °C in r²SCAN+rVV10 the cycles don't settle, but swing, and their mean is given. Such swings need the model's uniform layer, and may not be real. Up to 400 °C the film is etched as IrO3 in only some functionals (125 to 400 °C in RPBE), so that may be their error. At 125 °C that gas's vapour pressure is about 1e-15 Pa in rev-vdW-DF2, 1e-22 Pa in r²SCAN+rVV10, 1e-16 Pa in optB88-vdW and 1e4 Pa in RPBE. In rev-vdW-DF2 at 125 to 475 °C the cycles leave over 1.5 units of adsorbed oxide on each nm². It's crowded by its footprint, a rough rule on which the growth can depend strongly.", "rev-vdW-DF2": 0.0, "r²SCAN+rVV10": 0.0, "optB88-vdW": 0.0, "RPBE": 0.0}]}]}